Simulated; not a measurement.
{"property": "nucleation of a metal on a surface: a small cluster, flat against heaped", "metal": "Cu", "atoms": 2, "substrate": "bare bixbyite In₂O₃(111)", "series": ["Cu clusters on bare bixbyite In₂O₃(111), by the number of atoms", "Clusters of 2 atoms on bare bixbyite In₂O₃(111), by the metal", "Clusters of 2 Cu atoms, by the substrate"], "slab": "The slab was cut from the bulk crystal, with 3 trilayers, of which the lowest is held. Its back is bare and relaxed. Its cell has 120 atoms. A metal can give electrons to this oxide's low empty band. Its energies would then depend more on the cell, the k-mesh and any self-trapping, which weren't tested here.", "method": "Plane-wave PAW DFT, with a dipole correction, a 2×2 k-mesh and 0.03 eV of Gaussian smearing, from which the energies are extrapolated to none. r²SCAN+rVV10 (cutoff 570 eV) chose the structures. PBEsol (510 eV) and rev-vdW-DF2 (510 eV) relaxed those again wherever they give a value, with no wider search. All are on r²SCAN+rVV10's lattice. HSE06+D3(BJ) (510 eV) gives single points on r²SCAN+rVV10's structures. In the DFT code each final energy had a search for lower electronic states with collinear spins, which doesn't try every magnetic order. There is no spin–orbit, zero-point or thermal term, and no vibrations were calculated. The free atom is in each method's lowest state, which needn't be the real atom's.", "search": "The learned potentials PET-MAD-S v1.6.0 and PET-OMat-S v1.0.0 (with D3) and a third one relaxed 350 random, grown and altered starts, and any that split or came within 4.3 Å of its periodic image was dropped. r²SCAN+rVV10 at 450 eV on a 1×1 k-mesh shifted off Γ began to relax 18 of their low structures, and went on with 7, of which 3 had the full settings. A potential also chose some of the relaxations' steps, but every structure here ends on DFT's own forces (at most 0.06 eV/Å, or 0.08 in the other relaxed methods).", "definitions": "A cluster is heaped if an atom sits on top of others, or stands over 1.2 Å above one and clearly further from the slab, so an upright one counts. Any other is called flat, and can be tilted, puckered or even three-dimensional. Either may be a saddle. One under which a bond of the slab has parted counts apart, as reacted. Reactions, alloying and defects weren't searched for. But for their difference, the energies are of the lower of flat and heaped, and a positive binding is a gain.", "known_errors": "This method missed our own marks against measurements. In r²SCAN+rVV10, dimers' binding on metals had a median error of 47% (0.09 eV; always guessing the measured median gives 34%), too strong in 6 of 14, with the right sign in 10 of 11 changes over 0.1 eV. Lone atoms' binding, nearly all on metals, had a median error of 26% (0.53 eV; always guessing the measured median gives 15%), too strong in 21 of 26, with the right sign in 48 of 62 changes over 0.1 eV. Whether the flat cluster of six is the lower gave the observed wetting in 50 of 59 pairs, and wrongly said 'wets' in 9 and 'does not wet' in 0, while guessing that metals alone are wetted gets 50. No nitride, silica or passivated face was among these. A search of twice the effort from another seed, on 25 random pairs of this sort, ended over 0.1 eV lower for 8 of 129 structures and as much higher for 1 (by at most 1.2 eV, or 11% of that one's binding against free atoms). It found 6 forms that the first hadn't, and missed 3. With a denser mesh (and a metal one layer thicker) or a wider sheet, the binding per atom of 12 clusters of four against free atoms moved by at most 0.09 eV (2%). Heaped less flat moved by at most 0.11 eV (10% of its mean size), but for one case whose new search missed the lowest heap, by 2.0 eV.", "doubts": ["Some of these results are doubtful; see the notes after them."], "energies_eV": {"binding per atom, against lone adatoms": {"r²SCAN+rVV10": -0.13, "PBEsol": -0.34, "rev-vdW-DF2": -0.28, "HSE06+D3(BJ)": -0.04}, "binding of the last atom, against a lone adatom": {"r²SCAN+rVV10": -0.27, "PBEsol": -0.68, "rev-vdW-DF2": -0.57, "HSE06+D3(BJ)": -0.07}, "energy per atom over the bulk metal": {"r²SCAN+rVV10": 1.41, "PBEsol": 1.39, "rev-vdW-DF2": 1.19}, "binding per atom, against free atoms": {"r²SCAN+rVV10": 2.72, "PBEsol": 2.69, "rev-vdW-DF2": 2.41, "HSE06+D3(BJ)": 2.27}}, "agreement_on_the_sign": {"binding per atom, against lone adatoms": "too close to tell, as a value is within 0.04 eV of zero"}, "forms_not_found": {"heaped": "Of the heaped structures that r²SCAN+rVV10 followed, 7 became flat."}, "reacted_over_the_lowest_intact_in_r²SCAN+rVV10_eV": -0.24, "structures_in_r²SCAN+rVV10": {"surface_cell_ang": [[14.32, 0.0], [-7.16, 12.4]], "flat": {"shape": "a line", "raised_atoms": 0, "distances_between_neighbours_ang": [2.3], "each_atom's_nearest_in_the_slab_ang": ["O 2.02", "O 1.92"], "heights_over_the_clean_slab's_highest_atom_but_H_ang": [0.54, 1.08], "largest_move_of_a_slab_atom_but_H_ang": 0.35, "bader_charge_e": 0.29, "atoms'_Hirshfeld_moments_muB": [0.0, 0.0], "moment_of_the_cell_muB": 0.0, "highest_filled_and_lowest_empty_level_on_the_mesh_from_the_vacuum_eV": [-5.42, -4.95], "binding_within_the_cluster_lifted_off_and_frozen_eV": 2.2, "binding_of_that_frozen_cluster_to_the_slab_eV": 3.25, "distance_to_its_periodic_image_ang": 12.1, "atoms_from_its_middle_ang": ["Cu 0.46 1.02 -0.27", "Cu -0.46 -1.02 0.27"], "nearest_slab_atoms_ang": ["O -1.03 -2.59 -0.68", "O 0.54 2.31 -1.82", "In 0.86 -1.83 -1.74", "In -1.37 1.34 -2.05", "In 2.76 1.59 -1.86", "O -0.70 -0.68 -2.71", "In -2.58 -1.69 -1.97", "O 2.29 -0.42 -2.48", "O -3.03 0.28 -1.33"]}, "reacted": {"shape": "a line", "distances_between_neighbours_ang": [2.57], "each_atom's_nearest_in_the_slab_ang": ["O 1.84, O 1.85", "O 1.83, O 1.89"], "heights_over_the_clean_slab's_highest_atom_but_H_ang": [0.84, 0.75], "slab_bonds_parted": {"In–O": 3}, "largest_move_of_a_slab_atom_but_H_ang": 1.43, "bader_charge_e": 1.15, "atoms'_Hirshfeld_moments_muB": [0.0, 0.0], "moment_of_the_cell_muB": 0.0, "work_function_eV": 4.36, "distance_to_its_periodic_image_ang": 12.1, "atoms_from_its_middle_ang": ["Cu 1.10 0.67 0.05", "Cu -1.10 -0.67 -0.05"], "nearest_slab_atoms_ang": ["O -0.68 1.09 0.22", "O 2.89 0.57 -0.40", "O -1.31 -2.23 -1.09", "In 2.17 2.00 -1.87", "In 0.31 -1.09 -2.19", "O -1.43 0.19 -2.61", "In -3.03 -1.36 -2.08", "O 2.02 0.06 -2.94", "In -1.27 2.12 -1.57", "O 1.76 -2.26 -1.25", "In 3.46 -1.03 -1.71"]}}, "states_in_HSE06+D3(BJ)": {"flat": {"moment_of_the_cell_muB": 0.0, "highest_filled_and_lowest_empty_level_on_the_mesh_from_the_vacuum_eV": [-5.62, -4.68]}, "clean slab": {"band_edges_from_the_vacuum_on_a_3x3_mesh_through_Gamma_eV": [-7.18, -4.8]}}, "lone_adatom": {"binding_against_the_free_atom_eV": {"r²SCAN+rVV10": 2.86, "PBEsol": 3.03, "rev-vdW-DF2": 2.69, "HSE06+D3(BJ)": 2.3}, "in_r²SCAN+rVV10": {"each_atom's_nearest_in_the_slab_ang": ["O 1.90, O 1.90"], "heights_over_the_clean_slab's_highest_atom_but_H_ang": [0.92], "largest_move_of_a_slab_atom_but_H_ang": 0.39, "bader_charge_e": 0.63, "atoms'_Hirshfeld_moments_muB": [0.0], "moment_of_the_cell_muB": 0.0, "work_function_eV": 4.15}}, "free_atom's_unpaired_electrons": {"r²SCAN+rVV10": 1.0, "PBEsol": 1.0, "rev-vdW-DF2": 1.0, "HSE06+D3(BJ)": 1.0}, "bulk_metal_cohesive_energy_eV": {"r²SCAN+rVV10": 4.14, "PBEsol": 4.08, "rev-vdW-DF2": 3.6}, "clean_slab_in_r²SCAN+rVV10": {"band_edges_from_the_vacuum_on_a_3x3_mesh_through_Gamma_eV": [-6.5, -5.1]}, "notes_on_the_results": {"doubts": ["With 2 Cu a reacted structure lies lower in r²SCAN+rVV10, so the intact ones that the energies use are only metastable."]}, "run_times": ["relaxations with a learned potential, and not DFT, 5 runs (121 to 122 atoms): 1 to 10 s each on one shared H100.", "search for a cluster's structures on the learned potential PET-MAD-S v1.6.0, 2 runs (121 to 122 atoms): 310 to 619 s each on 8 vCPUs (Intel Xeon).", "search for a cluster's structures on the learned potential PET-OMat-S v1.0.0, 2 runs (121 to 122 atoms): 294 to 460 s each on 8 vCPUs (AMD EPYC).", "r²SCAN+rVV10 points of a first look at a cluster, in the DFT code, 10 runs (121 to 122 atoms): 194 to 607 s each on 8 vCPUs (AMD EPYC, AMD EPYC 9755, Intel Xeon).", "r²SCAN+rVV10 points of a first look at a cluster (first steps chosen on PET-MAD-S v1.6.0, corrected to them), in the DFT code, 10 runs (121 to 122 atoms): 261 to 655 s each on 8 vCPUs (AMD EPYC, AMD EPYC 9755, Intel Xeon).", "r²SCAN+rVV10 points of a first look at a cluster (first steps chosen on PET-OMat-S v1.0.0, corrected to them), in the DFT code, 9 runs (121 to 122 atoms): 286 to 516 s each on 8 vCPUs (AMD EPYC, AMD EPYC 9755, Intel Xeon).", "r²SCAN+rVV10 points that relax a cluster, in the DFT code, 4 runs (121 to 122 atoms): 96 to 386 s each on 8 vCPUs (AMD EPYC, AMD EPYC 9755, Intel Xeon).", "r²SCAN+rVV10 points that relax a cluster (first steps chosen on PET-OMat-S v1.0.0, corrected to them), in the DFT code, 2 runs (122 atoms): 690 to 1,412 s each on 8 vCPUs (Intel Xeon).", "r²SCAN+rVV10 points that relax a cluster (first steps chosen on PET-MAD-S v1.6.0, corrected to them), in the DFT code, 2 runs (122 atoms): 270 to 2,860 s each on 8 vCPUs (Intel Xeon).", "r²SCAN+rVV10 points that relax a cluster, with the search for lower states, in the DFT code (122 atoms): 783 s on 16 vCPUs (AMD EPYC).", "r²SCAN+rVV10 points that relax a cluster, with the search for lower states (first steps chosen on PET-MAD-S v1.6.0, corrected to them), in the DFT code, 2 runs (121 to 122 atoms): 951 to 1,476 s each on 16 vCPUs (AMD EPYC, Intel Xeon).", "r²SCAN+rVV10 points that relax a cluster, with the search for lower states (first steps chosen on PET-OMat-S v1.0.0, corrected to them), in the DFT code (122 atoms): 1,517 s on 16 vCPUs (Intel Xeon).", "PBEsol points that relax a cluster, with the search for lower states, in the DFT code (122 atoms): 477 s on 16 vCPUs (Intel Xeon 6975P-C).", "rev-vdW-DF2 points that relax a cluster, with the search for lower states, in the DFT code (122 atoms): 909 s on 16 vCPUs (Intel Xeon).", "HSE06+D3(BJ) single point, with no result as it ran out of memory, 2 runs: 2,615 to 3,711 s each on 32 vCPUs (AMD EPYC 9755).", "HSE06+D3(BJ) single point of a cluster on its slab, with the search for lower states, in the DFT code, 2 runs (121 to 122 atoms): 81 to 123 s each on one H100.", "r²SCAN+rVV10 single points of a cluster lifted off its slab, with the search for lower states, in the DFT code (2 atoms): 132 s on 8 vCPUs (Intel Xeon).", "r²SCAN+rVV10 relaxation of a clean slab (120 atoms): 745 s on 16 vCPUs (AMD EPYC 9755).", "test of whether clusters break a slab's bonds, on the learned potential PET-MAD-S v1.6.0 (124 atoms): 162 s on 4 vCPUs (Intel Xeon).", "test of whether clusters break a slab's bonds, on the learned potential PET-OMat-S v1.0.0 (124 atoms): 108 s on 4 vCPUs (Intel Xeon).", "drawing of a cluster's random starts, 14 runs (121 to 126 atoms): 2 to 6 s each on 4 vCPUs (AMD EPYC).", "PBEsol relaxation of a clean slab, 2 runs (120 atoms): 39 to 640 s each on 16 vCPUs (AMD EPYC, Intel Xeon).", "PBEsol points that relax a cluster, with the search for lower states (first steps chosen on PET-MAD-S v1.6.0, corrected to them), in the DFT code (121 atoms): 497 s on 16 vCPUs (AMD EPYC 9755).", "rev-vdW-DF2 relaxation of a clean slab, 2 runs (120 atoms): 103 to 261 s each on 16 vCPUs (AMD EPYC, Intel Xeon).", "rev-vdW-DF2 points that relax a cluster, with the search for lower states (first steps chosen on PET-MAD-S v1.6.0, corrected to them), in the DFT code (121 atoms): 746 s on 16 vCPUs (AMD EPYC 9755).", "r²SCAN+rVV10 single point of a clean slab, with the search for lower states, in the DFT code (120 atoms): 225 s on 16 vCPUs (AMD EPYC).", "r²SCAN+rVV10 states of a free atom in the DFT code (1 atoms): 40 s on 8 vCPUs (AMD EPYC).", "r²SCAN+rVV10 relaxation of a bulk metal in the DFT code (1 atoms): 10 s on 8 vCPUs (AMD EPYC).", "r²SCAN+rVV10 single point of a clean slab, for its band edges, in the DFT code (120 atoms): 33 s on 32 vCPUs (AMD EPYC).", "PBEsol single point of a clean slab, with the search for lower states, in the DFT code (120 atoms): 249 s on 16 vCPUs (Intel Xeon 6975P-C).", "PBEsol states of a free atom in the DFT code (1 atoms): 11 s on 8 vCPUs (AMD EPYC).", "PBEsol relaxation of a bulk metal in the DFT code (1 atoms): 8 s on 8 vCPUs (AMD EPYC).", "rev-vdW-DF2 single point of a clean slab, with the search for lower states, in the DFT code (120 atoms): 457 s on 16 vCPUs (Intel Xeon).", "rev-vdW-DF2 states of a free atom in the DFT code (1 atoms): 20 s on 8 vCPUs (AMD EPYC).", "rev-vdW-DF2 relaxation of a bulk metal in the DFT code (1 atoms): 8 s on 8 vCPUs (AMD EPYC).", "HSE06+D3(BJ) single point of a clean slab, with the search for lower states, in the DFT code (120 atoms): 1,330 s on 32 vCPUs (AMD EPYC).", "HSE06+D3(BJ) states of a free atom in the DFT code (1 atoms): 29 s on 8 vCPUs (AMD EPYC).", "HSE06+D3(BJ) single point of a clean slab, for its band edges, in the DFT code (120 atoms): 522 s on 32 vCPUs (AMD EPYC 9755)."]}